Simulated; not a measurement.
{"formula": "Fr2Tl3Sb", "space_group": "C2/c", "property": "orbital make-up of the electronic states", "method": {"name": "r²SCAN, with Löwdin's projections of the states", "program": "our DFT code", "known_error": "In our tests on 61 crystals, our DFT code and VASP agreed within 0.05 eV on a centre and 1 point on a share nine times in ten, but another choice of orbitals often changes a share by 10 to 60% of itself, and typically moves a centre by 0.1 eV, or by 0.3 for an early metal's d and 0.7 for a metal's p."}, "notes": ["Our DFT code projects the states on free atoms' orbitals, made orthogonal by Löwdin's method, and our own script averages over energy, so counts and shares are approximate.", "A shell's centre is the mean energy of the middle 80% of its filled states, over all its element's atoms, and its marks are the means around their 10% and 90% points. Its count includes its share of the bonds, so a formally empty shell has one too.", "Energies are from the Fermi level, and states are counted down to −17 eV. A shell may have gaps between its marks, so its centre is a mean and needn't be a level. Weight in a distant band can pull a mark far out, and the centre too.", "Densities of states are of both spins, and are converged to about 5%, except beside narrow peaks and in dips. Those at the Fermi level are averaged over about 0.1 eV, so beside a steep edge they take in its tail.", "The empty d shell of Fr isn't projected on, though those of Ca, Sr and Ba are. So the other atoms' figures take in part of that weight, and can read up to about a fifth higher than they would beside one of those three.", "The rest of the states lies in shells that aren't named, such as most elements' outer s, or in no orbital, as between the atoms. Most metals' empty p shells aren't projected on, so their neighbours' counts and shares take in part of that weight.", "These states are calculated without spin–orbit coupling, which would split Sb 5p and Tl 6p.", "The remaining notes are on the crystal's structure and ground state.", "Nearly all the compounds of Fr from which the hull is built are copies of like elements' compounds, so a missing competing phase is likelier than usual."], "structure": {"cell": {"a": 15.297, "b": 8.195, "c": 9.106, "beta": 107.25}, "sites": [["Fr", "8f", 0.1573, -0.0041, 0.0794], ["Tl", "4e", 0, 0.6914, 0.25], ["Tl", "8f", 0.1177, 0.503, 0.558], ["Sb", "4e", 0, 0.3164, 0.25]], "relaxed_in": "r²SCAN", "starting_structure": "a guess, made by putting other elements into another crystal's structure, with its cell estimated from like compounds, by learned potentials and a fit to DFT's volumes"}, "values": {"filled_shells": {"Tl 6s": {"electrons_per_atom": 1.7, "centre_eV": -5.7, "lower_mark_eV": -8.4, "upper_mark_eV": -2.8}, "Tl 6p": {"electrons_per_atom": 1.7, "centre_eV": null, "lower_mark_eV": null, "upper_mark_eV": -0.2}, "Sb 5s": {"electrons_per_atom": 1.7, "centre_eV": -8.28, "lower_mark_eV": -10.4, "upper_mark_eV": -5.9}, "Sb 5p": {"electrons_per_atom": 3.6, "centre_eV": -1.6, "lower_mark_eV": -5.3, "upper_mark_eV": -0.4}}, "states_at_the_fermi_level_per_eV_per_atom": 0.36, "mean_states_per_eV_per_atom_in_ranges_from_the_fermi_level": {"−1.5 to 0 eV": 0.62, "−0.3 to 0 eV": 0.68, "0 to 0.3 eV": 0.21, "0 to 1.5 eV": 0.29}, "shares_at_the_fermi_level_percent": {"Tl 6p": 59, "Sb 5p": 30, "Tl 6s": 4, "Sb 5s": 1, "the rest": 7}, "states_at_the_fermi_level_per_eV_per_atom_of_its_element": {"Tl 6s": 0.027, "Tl 6p": 0.42, "Sb 5s": 0.012, "Sb 5p": 0.63}}, "ground_state": {"method": "r²SCAN", "program": "our DFT code", "energy_above_hull_meV_per_atom": 14, "magnetic_order": "none"}, "notes_on_the_results": {"notes": ["Part of Tl 6p lies far down, among the s bands, which pull its lower mark down to −8.8 eV, and can pull its centre too, which comes out at −2.32 eV, so neither is given as a value.", "Within 1.5 eV of the Fermi level the density of states, per eV and atom and averaged over about 0.1 eV, is highest (0.98) at −1.05 eV. It stays above half of that from −1.93 to −0.88 eV, which reaches beyond those 1.5 eV. Within 1.5 eV of the Fermi level it is lowest (0.20) at +0.15 eV."]}, "run_times": {"this_property": ["Our DFT code, r²SCAN single point with density of states (12 atoms, 100 k-points, 648-point k-mesh for the density of states): 1.8 min on 16 vCPUs (Intel Xeon)."]}}